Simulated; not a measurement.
{"material": "C2/m Ni₃Sn₄(001) on I-42d CuInSe₂(110)", "family": "metals on semiconductors and insulators", "design": {"substrate": "CuInSe2", "film": "Ni3Sn4", "fit": 1}, "method": "One abrupt interface between two stoichiometric slabs in vacuum, at 0 K, with the film strained to the substrate. Indices are on the axes of each space group's standard setting. Each crystal was relaxed beforehand in r²SCAN+rVV10 in VASP. The learned potential PET-MAD ranked its faces and endings, and with D3 chose the arrangement, and but for magnetic metals and some other magnets set the film's thinning and inner displacements and each slab's far face, which DFT holds as they are. r²SCAN+rVV10 in our DFT code (PAW, 480 eV, dipole correction) relaxed up to 6 Å on each side of the interface, and the same atoms of each slab alone, for up to three pairs of endings. The values are those of the pair with the highest work of separation less the cost of its two cuts, which is the potential's less what the bare slabs gain in DFT. Band edges are those of the unstrained bulk crystals in HSE06, plus any spin–orbit shift from r²SCAN in VASP, lined up by the atoms' potentials in each slab's middle, and followed to the interface along any field there.", "check_against_measurements": {"summary": "The barriers were compared with published measurements on 249 pairs, whatever face was measured and with a pair's two barriers related by its measured gap, and were 0.45 eV off for electrons and 0.53 for holes (root mean square), with the largest misses on wide gaps. Their differences between two substrates under one metal beat predicting none, though for electrons only narrowly without the gaps of over 5 eV, but those between two metals on one substrate didn't: they were 0.44 eV off against 0.38, though 70% of those measured at 0.2 eV or more had the right sign. The works were compared with those of 62 pairs, mostly from liquid drops on ceramics or glass and then raised by 28% (the median by which the solid metals' calculated surface energies exceed their liquids' measured surface tensions), and were 0.76 J/m² too high on average, most of all on nitrides, SiC and diamond, and their differences were worse than predicting none (1.04 against 0.54 J/m²). The dipole is unchecked. Where two metals' barriers were calculated to differ by 0.65 eV or more, the measured difference was typically a third of that, so a ranking of metals is the calculation's, and may not hold in real contacts. The 25 electron barriers that were calculated at 0.6 eV or less, with 1.5 eV or more for holes, were 0.5 eV too low on average. About a fifth of the library was added after this comparison: most of its magnets, ordered alloys and semimetals, every crystal of over 24 atoms, and those with Pr, Nd or a noble gas. Eleven electron barriers with those metals, seven of them Cr's, were then 0.77 eV off, or 0.43 without Cr on BN, which was 2.2 eV too low. Three more were stopped unfinished.", "properties": {"electron barrier": {"bar": "missed, with an error in a change of substrate of 0.63 eV, against a bar of 0.40 and 1.31 for predicting no change", "least_change_taken_as_resolved": "0.65 eV"}, "hole barrier": {"bar": "missed, with an error in a change of substrate of 0.80 eV, against a bar of 0.40 and 1.71 for predicting no change", "least_change_taken_as_resolved": "0.8 eV"}}, "failed": {"a barrier's change between two metals on one substrate": "an error of 0.44 eV, against a bar of 0.40 and 0.38 for predicting no change", "work of separation": "an error in a change of 1.04 J/m², against a bar of 0.45 and 0.54 for predicting no change"}}, "known_limit": "Against measurements of liquid metals on crystals with a gap, this method's works of separation did worse than predicting no change. They are those of ideal, clean faces, and can be many times the measured ones, above all on diamond, SiC and nitrides. Our DFT code often warns that a k-mesh, which is shifted off Γ, lacks the crystal's symmetry. For 107 bulk crystals with that warning, the HSE06 gaps were within 0.1 eV of VASP's. Its effect on the slabs is untested.", "warnings": ["Nothing tests how far the two crystals would react in time, or whether this interface could be grown. Other faces, endings or oxygen contents can give very different values."], "caution": "Some of these results are doubtful; see the notes after them.", "substrate": {"formula": "CuInSe2", "space_group": "I-42d", "lattice_lengths_A": [5.786, 5.786, 11.613], "face": "(110)", "cells_in_the_ending": 1, "outer_planes_before_relaxing": "CuInSe₂, CuInSe₂ at 2.2 Å", "on_the_relaxed_bare_face": "each element's outermost atom lies at a depth of 0.0 Å for Se, 0.8 Å for In and 0.9 Å for Cu", "hse06_gap_eV": 0.74, "r2scan_rvv10_gap_without_spin_orbit_coupling_eV": 0.03, "spin_orbit_coupling_included": true, "bare_ionisation_energy_eV": 5.54, "bare_electron_affinity_eV": 4.8}, "film": {"formula": "Ni3Sn4", "space_group": "C2/m", "lattice_lengths_A": [12.135, 4.041, 5.201], "face": "(001)", "cells_in_the_ending": 1, "outer_planes_before_relaxing": "NiSn, Sn at 0.7 Å, Ni at 1.7 Å, Sn at 2.6 Å", "on_the_relaxed_bare_face": "each element's outermost atom lies at a depth of 0.0 Å for Sn and 0.2 Å for Ni", "note": "The lattice lengths are the unstrained crystal's, and the bare levels the strained film's.", "bare_work_function_eV": 4.41}, "fit": "4 cells of Ni₃Sn₄(001) on 2 of CuInSe₂(110), with [010] along [1-10], in 95.0 Å² and 172 atoms; the film is strained by +1.3% and −4.3% in the plane and +1.4% along its normal", "values": {"electron_barrier_eV": -0.07, "hole_barrier_eV": 0.81, "work_of_separation_J_per_m2": 0.96, "shortest_distance_across_A": 2.41, "interface_dipole_eV": -0.32}, "standard_errors": {"electron_barrier_eV": 0.2, "hole_barrier_eV": 0.2, "interface_dipole_eV": 0.2}, "definitions": {"electron_barrier_eV": "The substrate's conduction edge less the Fermi level.", "hole_barrier_eV": "The Fermi level less the substrate's valence edge.", "work_of_separation_J_per_m2": "The energy to part the interface into two relaxed slabs, with the film still strained.", "shortest_distance_across_A": "The shortest distance between an atom of the substrate and one of the film.", "interface_dipole_eV": "How far joining raises the film's levels against the substrate's, from where a common vacuum level puts them.", "standard_errors": "Rough allowances for tied endings, a field in a slab, charge in r²SCAN's bands or a semimetal's gap on the k-mesh. They aren't statistical, and leave out the method's own error."}, "search": ["the learned potential PET-MAD, with D3's dispersion, relaxed 32 placings, and has a work of separation of 1.09 J/m² for this one", "CuInSe₂ ends, before relaxing and in one cell of its face, in CuInSe₂, CuInSe₂ at 2.2 Å", "Ni₃Sn₄ ends, before relaxing and in one cell of its face, in NiSn, Sn at 0.7 Å, Ni at 1.7 Å, Sn at 2.6 Å"], "other_endings": [], "bonding": "shortest distance across 2.41 Å (Ni–Se, the film's atom first); contacts within 1.17 times their covalent radii and 0.7 Å of both atoms' shortest: Ni–Se 4.2 per nm² at 2.41–2.45 Å, Sn–Cu 4.2 per nm² at 2.75–2.87 Å, Sn–In 4.2 per nm² at 2.86–3.18 Å", "structure": {"cell_A": [[4.713, 6.689, 0.0], [-9.493, 6.689, 0.0], [0.0, 0.0, 50.4]], "symbols": "Se Cu In Se Se Cu In Se Se Cu In Se Se Cu In Se Se Cu In Se Se Cu In Se Se Cu In Se Se Cu In Se Se Cu In Se Se Cu In Se Se Cu In Se Se Cu In Se Se Cu In Se Se Cu In Se Se Cu In Se Se Cu In Se Se Cu In Se Se Cu In Se Se Cu In Se Se Cu In Se Se Cu In Se Se Cu In Se Ni Sn Sn Ni Sn Sn Ni Ni Sn Sn Ni Sn Sn Ni Ni Sn Sn Ni Sn Sn Ni Ni Sn Sn Ni Sn Sn Ni Ni Sn Sn Ni Sn Sn Ni Ni Sn Sn Ni Sn Sn Ni Ni Sn Sn Ni Sn Sn Ni Ni Sn Sn Ni Sn Sn Ni Ni Sn Sn Ni Sn Sn Ni Ni Sn Sn Ni Sn Sn Ni Ni Sn Sn Ni Sn Sn Ni Ni Sn Sn Ni Sn Sn Ni", "substrate_atoms": 88, "positions_from_the_learned_potential_A": [[-4.78, 10.77, 7.3], [-6.83, 9.76, 8.02], [-1.91, 6.52, 8.01], [-6.94, 7.62, 7.14], [1.19, 4.34, 9.35], [-6.18, 6.82, 9.24], [-3.58, 9.95, 9.45], [-3.76, 7.38, 9.58], [-7.21, 7.45, 11.35], [4.7, 6.68, 11.45], [2.36, 3.38, 11.47], [-4.69, 10.96, 11.61], [-3.51, 7.63, 13.4], [-1.2, 3.34, 13.52], [-5.94, 6.69, 13.52], [1.1, 4.08, 13.64], [-4.84, 10.77, 15.44], [2.36, 3.34, 15.57], [0.0, 0.0, 15.57], [-7.06, 7.63, 15.69], [1.24, 4.28, 17.49], [-5.94, 6.69, 17.61], [-3.59, 10.03, 17.61], [-3.65, 7.42, 17.73], [-7.2, 7.42, 19.53], [0.0, 0.0, 19.66], [2.36, 3.34, 19.66], [-4.7, 10.97, 19.78], [-3.51, 7.63, 21.58], [-1.2, 3.34, 21.7], [-5.94, 6.69, 21.7], [1.1, 4.08, 21.83], [-4.84, 10.8, 23.6], [-7.1, 10.01, 23.69], [-0.01, 0.03, 23.78], [-7.04, 7.63, 23.88], [1.22, 4.3, 25.54], [-5.93, 6.75, 25.85], [-3.52, 10.06, 25.72], [-3.61, 7.47, 25.99], [-7.23, 7.31, 27.76], [4.67, 6.69, 28.04], [2.12, 3.34, 27.8], [-4.83, 10.83, 27.84], [-2.39, 4.08, 7.3], [0.28, 9.76, 8.02], [-9.01, 6.52, 8.01], [0.16, 7.62, 7.14], [-5.91, 4.34, 9.35], [0.92, 6.82, 9.24], [-1.19, 3.27, 9.45], [3.34, 7.38, 9.58], [-0.11, 7.45, 11.35], [-2.4, 6.68, 11.45], [-4.74, 3.38, 11.47], [-2.3, 4.27, 11.61], [-1.12, 0.94, 13.4], [-3.59, 10.03, 13.52], [1.16, 6.69, 13.52], [-1.29, 10.77, 13.64], [-2.45, 4.08, 15.44], [-0.03, 10.03, 15.57], [-2.39, 6.69, 15.57], [0.05, 7.63, 15.69], [-5.86, 4.28, 17.49], [1.16, 6.69, 17.61], [-1.2, 3.34, 17.61], [3.46, 7.42, 17.73], [-0.1, 7.42, 19.53], [-2.39, 6.69, 19.66], [-0.03, 10.03, 19.66], [-2.31, 4.28, 19.78], [-1.12, 0.94, 21.58], [-3.59, 10.03, 21.7], [1.16, 6.69, 21.7], [-1.29, 10.77, 21.83], [-2.46, 4.08, 23.6], [-0.01, 9.99, 23.7], [-2.4, 6.69, 23.78], [0.05, 7.61, 23.89], [-5.84, 4.37, 25.52], [1.17, 6.68, 25.82], [-1.18, 3.35, 25.77], [3.46, 7.42, 26.0], [0.12, 7.58, 27.77], [-2.3, 6.93, 28.01], [-4.9, 3.49, 27.8], [-2.29, 4.49, 27.84], [-5.93, 5.51, 43.14], [-3.7, 11.45, 43.26], [0.06, 1.29, 42.79], [-7.6, 6.69, 41.69], [-5.71, 5.36, 40.67], [-4.37, 11.92, 40.16], [0.26, 1.15, 39.98], [3.51, 6.37, 38.33], [-2.59, 10.67, 38.19], [-8.32, 7.19, 37.59], [-6.48, 5.88, 36.62], [3.65, 6.24, 35.65], [-3.29, 11.12, 35.05], [-8.17, 7.05, 34.91], [-4.92, 12.28, 33.27], [-0.35, 1.46, 33.06], [-7.2, 6.43, 32.56], [-5.31, 5.19, 31.55], [-4.62, 12.28, 30.59], [-2.06, 10.5, 29.94], [-6.88, 6.46, 29.94], [-0.01, 3.84, 43.14], [-2.49, 3.09, 43.26], [-3.51, 6.31, 42.79], [-1.68, 5.02, 41.69], [0.21, 3.69, 40.67], [-3.15, 3.55, 40.16], [-3.31, 6.17, 39.98], [-4.78, 4.7, 38.33], [-1.38, 2.31, 38.19], [-2.39, 5.52, 37.59], [-0.55, 4.2, 36.62], [-4.63, 4.56, 35.65], [-2.07, 2.76, 35.05], [-2.25, 5.38, 34.91], [-3.71, 3.91, 33.3], [-3.84, 6.58, 33.06], [-1.33, 4.68, 32.55], [0.47, 3.31, 31.55], [-3.58, 3.61, 30.69], [-1.01, 1.78, 29.82], [-1.24, 4.35, 29.96], [-3.58, 8.86, 43.14], [-6.06, 8.1, 43.26], [2.42, 4.64, 42.79], [-5.25, 10.03, 41.69], [-3.35, 8.7, 40.67], [-6.72, 8.57, 40.16], [2.61, 4.5, 39.98], [1.15, 3.03, 38.33], [-4.95, 7.32, 38.19], [-5.96, 10.54, 37.59], [-4.12, 9.22, 36.62], [1.29, 2.89, 35.65], [-5.64, 7.77, 35.05], [-5.82, 10.4, 34.91], [-7.28, 8.93, 33.3], [2.02, 4.81, 33.08], [-4.82, 9.78, 32.56], [-2.95, 8.52, 31.52], [-6.96, 8.9, 30.68], [-4.37, 7.1, 29.8], [-4.54, 9.76, 29.97], [2.35, 7.18, 43.14], [-0.13, 6.43, 43.26], [-1.15, 9.65, 42.79], [0.68, 8.36, 41.69], [2.57, 7.03, 40.67], [-0.8, 6.9, 40.16], [-0.96, 9.52, 39.98], [-2.42, 8.05, 38.33], [0.98, 5.65, 38.19], [-0.04, 8.86, 37.59], [1.8, 7.55, 36.62], [-2.27, 7.91, 35.65], [0.28, 6.1, 35.05], [0.11, 8.72, 34.91], [-1.36, 7.26, 33.27], [-1.48, 9.92, 33.08], [1.02, 8.0, 32.55], [2.83, 6.66, 31.52], [-1.25, 6.98, 30.54], [1.29, 5.15, 29.92], [1.15, 7.73, 29.95]], "relaxed_positions_A": [[-4.78, 10.77, 7.3], [-6.83, 9.76, 8.02], [-1.91, 6.52, 8.01], [-6.94, 7.62, 7.14], [1.19, 4.34, 9.35], [-6.18, 6.82, 9.24], [-3.58, 9.95, 9.45], [-3.76, 7.38, 9.58], [-7.21, 7.45, 11.35], [4.7, 6.68, 11.45], [2.36, 3.38, 11.47], [-4.69, 10.96, 11.61], [-3.51, 7.63, 13.4], [-1.2, 3.34, 13.52], [-5.94, 6.69, 13.52], [1.1, 4.08, 13.64], [-4.84, 10.77, 15.44], [2.36, 3.34, 15.57], [0.0, 0.0, 15.57], [-7.06, 7.63, 15.69], [1.24, 4.28, 17.49], [-5.94, 6.69, 17.61], [-3.59, 10.03, 17.61], [-3.65, 7.42, 17.73], [-7.2, 7.42, 19.53], [0.0, 0.0, 19.66], [2.36, 3.34, 19.66], [-4.7, 10.97, 19.78], [-3.51, 7.63, 21.58], [-1.2, 3.34, 21.7], [-5.94, 6.69, 21.7], [1.1, 4.08, 21.83], [-4.85, 10.79, 23.59], [-7.11, 10.02, 23.7], [-0.0, 0.02, 23.78], [-7.05, 7.64, 23.88], [1.21, 4.28, 25.55], [-5.95, 6.75, 25.85], [-3.51, 10.07, 25.71], [-3.62, 7.47, 25.98], [-7.24, 7.32, 27.79], [4.68, 6.7, 27.97], [2.15, 3.36, 27.82], [-4.82, 10.84, 27.84], [-2.39, 4.08, 7.3], [0.28, 9.76, 8.02], [-9.01, 6.52, 8.01], [0.16, 7.62, 7.14], [-5.91, 4.34, 9.35], [0.92, 6.82, 9.24], [-1.19, 3.27, 9.45], [3.34, 7.38, 9.58], [-0.11, 7.45, 11.35], [-2.4, 6.68, 11.45], [-4.74, 3.38, 11.47], [-2.3, 4.27, 11.61], [-1.12, 0.94, 13.4], [-3.59, 10.03, 13.52], [1.16, 6.69, 13.52], [-1.29, 10.77, 13.64], [-2.45, 4.08, 15.44], [-0.03, 10.03, 15.57], [-2.39, 6.69, 15.57], [0.05, 7.63, 15.69], [-5.86, 4.28, 17.49], [1.16, 6.69, 17.61], [-1.2, 3.34, 17.61], [3.46, 7.42, 17.73], [-0.1, 7.42, 19.53], [-2.39, 6.69, 19.66], [-0.03, 10.03, 19.66], [-2.31, 4.28, 19.78], [-1.12, 0.94, 21.58], [-3.59, 10.03, 21.7], [1.16, 6.69, 21.7], [-1.29, 10.77, 21.83], [-2.46, 4.08, 23.6], [-0.01, 10.02, 23.7], [-2.41, 6.69, 23.78], [0.04, 7.63, 23.88], [-5.82, 4.37, 25.55], [1.16, 6.67, 25.78], [-1.2, 3.34, 25.77], [3.44, 7.4, 25.97], [0.12, 7.54, 27.77], [-2.28, 6.9, 27.95], [-4.9, 3.44, 27.83], [-2.3, 4.49, 27.85], [-5.92, 5.5, 43.18], [-3.69, 11.44, 43.3], [0.07, 1.28, 42.83], [-7.59, 6.68, 41.72], [-5.7, 5.35, 40.71], [-4.35, 11.91, 40.2], [0.27, 1.14, 40.02], [3.52, 6.36, 38.37], [-2.58, 10.66, 38.23], [-8.31, 7.18, 37.63], [-6.46, 5.87, 36.66], [3.66, 6.23, 35.69], [-3.27, 11.11, 35.08], [-8.16, 7.04, 34.95], [-4.94, 12.28, 33.29], [-0.35, 1.46, 33.09], [-7.19, 6.43, 32.59], [-5.3, 5.2, 31.56], [-4.61, 12.26, 30.59], [-2.07, 10.46, 29.96], [-6.85, 6.4, 29.97], [0.0, 3.83, 43.18], [-2.48, 3.08, 43.3], [-3.5, 6.3, 42.83], [-1.67, 5.01, 41.72], [0.23, 3.68, 40.71], [-3.14, 3.54, 40.2], [-3.3, 6.16, 40.02], [-4.76, 4.69, 38.37], [-1.37, 2.3, 38.23], [-2.38, 5.51, 37.63], [-0.54, 4.19, 36.66], [-4.62, 4.55, 35.69], [-2.06, 2.75, 35.08], [-2.24, 5.37, 34.95], [-3.72, 3.92, 33.33], [-3.83, 6.59, 33.08], [-1.33, 4.68, 32.58], [0.48, 3.3, 31.56], [-3.55, 3.63, 30.71], [-0.97, 1.79, 29.85], [-1.18, 4.36, 29.99], [-3.56, 8.85, 43.18], [-6.05, 8.09, 43.3], [2.43, 4.63, 42.83], [-5.24, 10.02, 41.72], [-3.34, 8.69, 40.71], [-6.71, 8.56, 40.2], [2.62, 4.49, 40.02], [1.16, 3.02, 38.37], [-4.94, 7.31, 38.23], [-5.95, 10.53, 37.63], [-4.11, 9.21, 36.66], [1.31, 2.88, 35.69], [-5.63, 7.76, 35.08], [-5.8, 10.39, 34.95], [-7.29, 8.94, 33.33], [2.02, 4.8, 33.1], [-4.82, 9.78, 32.58], [-2.92, 8.53, 31.55], [-6.95, 8.86, 30.7], [-4.35, 7.08, 29.85], [-4.54, 9.71, 29.99], [2.36, 7.17, 43.18], [-0.12, 6.42, 43.3], [-1.14, 9.64, 42.83], [0.69, 8.35, 41.72], [2.58, 7.02, 40.71], [-0.78, 6.89, 40.2], [-0.94, 9.51, 40.02], [-2.41, 8.04, 38.37], [0.99, 5.64, 38.23], [-0.03, 8.85, 37.63], [1.82, 7.54, 36.66], [-2.26, 7.9, 35.69], [0.29, 6.09, 35.08], [0.12, 8.71, 34.95], [-1.37, 7.27, 33.28], [-1.47, 9.93, 33.11], [1.02, 8.0, 32.57], [2.84, 6.64, 31.54], [-1.23, 6.97, 30.55], [1.32, 5.17, 29.93], [1.19, 7.74, 29.97]], "largest_force_eV_per_A": 0.018}, "notes_on_the_results": {"warnings": ["r²SCAN all but closes CuInSe₂'s gap, so its edges are less sure.", "The Fermi level has reached r²SCAN's own conduction band, whose carriers hold it back, so the barriers are less sure. The edges are read just behind the relaxed atoms.", "A negative barrier's size isn't reliable, since the edges were corrected after the charge had settled, and the k-mesh misses the band's extremum. It means that there is little or no barrier, and that the other is about the gap."]}, "run_times": ["structure search with the learned potential PET-MAD and D3 (172 atoms): 330 s on 16 vCPUs (AMD EPYC).", "r²SCAN+rVV10 potentials and edges of a bulk crystal in our DFT code (8 atoms): 10 s on 16 vCPUs (AMD EPYC).", "HSE06 band edges of a bulk crystal in our DFT code (8 atoms): 13 s on 16 vCPUs (AMD EPYC).", "r²SCAN+rVV10 relaxation of a slab in our DFT code, 3 runs (84 to 172 atoms): 53 to 713 s each on 16 vCPUs (AMD EPYC, Intel Xeon).", "r²SCAN+rVV10 single point of a slab in our DFT code (172 atoms): 356 s on 60 vCPUs (Intel Xeon).", "r²SCAN+rVV10 single point of a slab in our DFT code, 2 runs (84 to 88 atoms): 92 to 212 s each on 16 vCPUs (AMD EPYC)."]}